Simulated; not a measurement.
{"material": "F-43m AlAs(110) on P3₁21 GeO₂(10-10)", "family": "junctions of semiconductors and insulators", "design": {"substrate": "GeO2 P3_121", "film": "AlAs", "fit": 1}, "method": "One abrupt interface between two stoichiometric slabs in vacuum, at 0 K, with the film strained to the substrate. Indices are on the axes of each space group's standard setting. Each crystal was relaxed beforehand in r²SCAN+rVV10 in VASP. The learned potential PET-MAD ranked its faces and endings, and with D3 chose the arrangement, and but for magnetic metals and some other magnets set the film's thinning and inner displacements and each slab's far face, which DFT holds as they are. r²SCAN+rVV10 in our DFT code (PAW, 480 eV, dipole correction) relaxed up to 6 Å on each side of the interface, and the same atoms of each slab alone, for up to three pairs of endings. The values are those of the pair with the highest work of separation less the cost of its two cuts, which is the potential's less what the bare slabs gain in DFT. That pair's bare substrate is then looked up in a table, made once beforehand, of the slabs that this library's calculations relaxed for the same cut of that face. The lowest in the same cell and on the same k-mesh is taken, unless one on another mesh, or in a smaller cell that tiles this one, is clearly lower. Any with more paired anions is passed over. The table's slab is run as it stands, in this cell and on this k-mesh, and here it's 0.47 J/m² lower than the search's own. So the work of separation, the substrate's bare levels and the dipole are that slab's. The bare film is the search's own, and may not be its lowest. The field that carries the joined cell's band edges to the interface is still fitted with the search's own slab. Band edges are those of the unstrained bulk crystals in HSE06, plus any spin–orbit shift, lined up by the atoms' potentials in each slab's middle, and followed to the interface along any field there. The spin–orbit shifts of GeO₂ and AlAs are from r²SCAN in VASP.", "check_against_measurements": {"summary": "The valence offsets were compared with published measurements on 103 pairs, whatever face was measured, and the conduction offsets on 40, many of them derived from measured gaps. They were 0.91 and 0.93 eV off (root mean square). Half of the valence offsets were within 0.38 eV, but 19 missed by over 1 eV, and the worst by 3.9 eV. Sorted afterwards, those with a face that is said to be made neutral by a partly filled plane, or with a warning of a field, did no better than predicting no change, and those with a gap of over 6 eV were about 1.2 eV off. The work and the dipole are unchecked. About a fifth of the library was added after this comparison: most of its magnets, ordered alloys and semimetals, every crystal of over 24 atoms, and those with Pr, Nd or a noble gas.", "properties": {"valence offset": {"bar": "missed, with a mean error in a change of 0.92 eV, against a bar of 0.35 and 1.76 for predicting no change", "least_change_taken_as_resolved": "0.95 eV"}, "conduction offset": {"bar": "missed, with a mean error in a change of 0.70 eV, against a bar of 0.35 and 1.42 for predicting no change", "least_change_taken_as_resolved": "0.95 eV"}}}, "known_limit": "Our DFT code often warns that a k-mesh, which is shifted off Γ, lacks the crystal's symmetry. For 107 bulk crystals with that warning, the HSE06 gaps were within 0.1 eV of VASP's. Its effect on the slabs is untested.", "warnings": ["Nothing tests how far the two crystals would react in time, or whether this interface could be grown. Other faces, endings or oxygen contents can give very different values."], "caution": "Some of these results are doubtful; see the notes after them.", "substrate": {"formula": "GeO2", "space_group": "P3_121", "lattice_lengths_A": [4.927, 4.927, 5.651], "face": "(10-10)", "cells_in_the_ending": 1, "outer_planes_before_relaxing": "O, GeO at 0.5 Å, GeO at 1.2 Å, O at 1.6 Å", "on_the_relaxed_bare_face": "each element's outermost atom lies at a depth of 0.0 Å for O and 0.6 Å for Ge", "hse06_gap_eV": 5.43, "r2scan_rvv10_gap_without_spin_orbit_coupling_eV": 4.14, "spin_orbit_coupling_included": true, "bare_ionisation_energy_eV": 9.72, "bare_electron_affinity_eV": 4.28}, "film": {"formula": "AlAs", "space_group": "F-43m", "lattice_lengths_A": [5.667, 5.667, 5.667], "face": "(110)", "cells_in_the_ending": 1, "outer_planes_before_relaxing": "AlAs, AlAs at 2.0 Å", "on_the_relaxed_bare_face": "each element's outermost atom lies at a depth of 0.0 Å for As and 0.7 Å for Al", "note": "The lattice lengths are the unstrained crystal's, and the bare levels the strained film's.", "hse06_gap_eV": 1.98, "r2scan_rvv10_gap_without_spin_orbit_coupling_eV": 1.76, "spin_orbit_coupling_included": true, "bare_ionisation_energy_eV": 5.71, "bare_electron_affinity_eV": 3.73}, "fit": "5 cells of AlAs(110) on 4 of GeO₂(10-10), with [001] along [0001], in 111.4 Å² and 270 atoms; the film is strained by −0.3% and −1.6% in the plane and +0.5% along its normal", "values": {"valence_offset_eV": 2.96, "conduction_offset_eV": -0.49, "work_of_separation_J_per_m2": 1.64, "shortest_distance_across_A": 1.68, "interface_dipole_eV": -1.05, "alignment": "straddling (type I), with the lower conduction edge in AlAs and the higher valence edge in AlAs"}, "standard_errors": {}, "definitions": {"valence_offset_eV": "The film's valence edge less the substrate's.", "conduction_offset_eV": "The film's conduction edge less the substrate's.", "work_of_separation_J_per_m2": "The energy to part the interface into two relaxed slabs, with the film still strained.", "shortest_distance_across_A": "The shortest distance between an atom of the substrate and one of the film.", "interface_dipole_eV": "How far joining raises the film's levels against the substrate's, from where a common vacuum level puts them."}, "search": ["the learned potential PET-MAD, with D3's dispersion, relaxed 32 placings of 2 pairs of endings, and has a work of separation of 2.25 J/m² for this one, against its own bare slabs", "GeO₂ ends, before relaxing and in one cell of its face, in O, GeO at 0.5 Å, GeO at 1.2 Å, O at 1.6 Å", "AlAs ends, before relaxing and in one cell of its face, in AlAs, AlAs at 2.0 Å"], "other_endings": ["with GeO₂ ending in O, Ge at 0.4 Å, O at 0.7 Å, O at 1.7 Å, the search's own cells rank 1.16 J/m² behind in the same DFT, and that pair was taken no further"], "bonding": "shortest distance across 1.68 Å (Al–O, the film's atom first); contacts within 1.17 times their covalent radii and 0.7 Å of both atoms' shortest: Al–O 4.5 per nm² at 1.68–1.92 Å, As–Ge 3.6 per nm² at 2.40–2.46 Å", "structure": {"cell_A": [[0.0, 5.651, 0.0], [-19.71, 0.0, 0.0], [0.0, 0.0, 51.2]], "symbols": "O Ge O O O Ge Ge O O O Ge O O O Ge Ge O O O Ge O O O Ge Ge O O O Ge O O O Ge Ge O O O Ge O O O Ge Ge O O O Ge O O O Ge Ge O O O Ge O O O Ge Ge O O O Ge O O O Ge Ge O O O Ge O O O Ge Ge O O O Ge O O O Ge Ge O O O Ge O O O Ge Ge O O O Ge O O O Ge Ge O O O Ge O O O Ge Ge O O O Ge O O O Ge Ge O O O Ge O O O Ge Ge O O O Ge O O O Ge Ge O O O Ge O O O Ge Ge O O O Ge O O O Ge Ge O O O Ge O O O Ge Ge O O O Ge O O O Ge Ge O O Al As Al As Al As Al As Al As Al As Al As Al As Al As Al As Al As Al As Al As Al As Al As Al As Al As Al As Al As Al As Al As Al As Al As Al As Al As Al As Al As Al As Al As Al As Al As Al As Al As Al As Al As Al As Al As Al As Al As Al As Al As Al As Al As Al As Al As", "substrate_atoms": 180, "positions_from_the_learned_potential_A": [[-11.34, 0.48, 6.77], [-15.57, 1.82, 7.67], [-10.79, 3.28, 6.74], [-13.92, 1.38, 8.02], [-13.06, 4.32, 8.15], [-11.41, 4.62, 7.66], [-13.87, 5.58, 9.04], [-10.56, 4.97, 9.19], [-11.32, 2.23, 9.21], [-13.17, 0.4, 10.54], [-12.13, 1.8, 10.69], [-13.08, 3.22, 11.04], [-11.02, 1.4, 12.0], [-10.41, 4.26, 12.35], [-13.68, 3.77, 12.58], [-11.22, 0.0, 13.04], [-12.88, 5.16, 13.27], [-13.49, 2.37, 13.62], [-10.59, 0.49, 14.59], [-14.52, 1.88, 14.94], [-10.59, 3.28, 15.3], [-13.49, 1.4, 16.26], [-12.88, 4.26, 16.61], [-11.22, 3.77, 16.85], [-13.68, 0.0, 17.31], [-10.41, 5.16, 17.54], [-11.02, 2.37, 17.89], [-13.06, 0.49, 18.86], [-12.06, 1.88, 19.21], [-13.06, 3.28, 19.56], [-11.02, 1.4, 20.53], [-10.41, 4.26, 20.88], [-13.68, 3.77, 21.12], [-11.21, 5.65, 21.56], [-12.86, 5.17, 21.79], [-13.62, 2.51, 22.34], [-10.52, 0.45, 23.09], [-14.54, 1.84, 23.66], [-10.57, 3.19, 23.81], [-13.28, 1.33, 24.78], [-12.68, 4.1, 25.41], [-10.94, 3.86, 25.37], [-13.34, 5.64, 25.91], [-10.4, 5.49, 25.78], [-10.32, 2.85, 26.6], [-6.41, 0.48, 6.77], [-10.64, 1.82, 7.67], [-5.86, 3.28, 6.74], [-8.99, 1.38, 8.02], [-8.13, 4.32, 8.15], [-6.49, 4.62, 7.66], [-8.94, 5.58, 9.04], [-5.63, 4.97, 9.19], [-6.39, 2.23, 9.21], [-8.24, 0.4, 10.54], [-7.2, 1.8, 10.69], [-8.15, 3.22, 11.04], [-6.1, 1.4, 12.0], [-5.49, 4.26, 12.35], [-8.75, 3.77, 12.58], [-6.29, 0.0, 13.04], [-7.95, 5.16, 13.27], [-8.56, 2.37, 13.62], [-5.66, 0.49, 14.59], [-9.59, 1.88, 14.94], [-5.66, 3.28, 15.3], [-8.56, 1.4, 16.26], [-7.95, 4.26, 16.61], [-6.29, 3.77, 16.85], [-8.75, 0.0, 17.31], [-5.49, 5.16, 17.54], [-6.1, 2.37, 17.89], [-8.13, 0.49, 18.86], [-7.13, 1.88, 19.21], [-8.13, 3.28, 19.56], [-6.1, 1.4, 20.53], [-5.49, 4.26, 20.88], [-8.75, 3.77, 21.12], [-6.3, 5.64, 21.54], [-7.95, 5.16, 21.81], [-8.54, 2.36, 22.12], [-5.62, 0.45, 23.08], [-9.52, 1.83, 23.46], [-5.89, 3.21, 23.75], [-8.37, 1.4, 24.72], [-8.12, 4.22, 25.19], [-6.42, 3.81, 25.28], [-8.65, 0.1, 25.86], [-5.82, 5.41, 25.74], [-6.01, 2.76, 26.57], [-1.49, 0.48, 6.77], [-5.71, 1.82, 7.67], [-0.94, 3.28, 6.74], [-4.06, 1.38, 8.02], [-3.21, 4.32, 8.15], [-1.56, 4.62, 7.66], [-4.01, 5.58, 9.04], [-0.71, 4.97, 9.19], [-1.47, 2.23, 9.21], [-3.31, 0.4, 10.54], [-2.27, 1.8, 10.69], [-3.22, 3.22, 11.04], [-1.17, 1.4, 12.0], [-0.56, 4.26, 12.35], [-3.83, 3.77, 12.58], [-1.36, 0.0, 13.04], [-3.02, 5.16, 13.27], [-3.63, 2.37, 13.62], [-0.74, 0.49, 14.59], [-4.66, 1.88, 14.94], [-0.74, 3.28, 15.3], [-3.63, 1.4, 16.26], [-3.02, 4.26, 16.61], [-1.36, 3.77, 16.85], [-3.83, 0.0, 17.31], [-0.56, 5.16, 17.54], [-1.17, 2.37, 17.89], [-3.2, 0.49, 18.86], [-2.2, 1.88, 19.21], [-3.2, 3.28, 19.56], [-1.17, 1.4, 20.53], [-0.56, 4.26, 20.88], [-3.83, 3.77, 21.12], [-1.36, 5.65, 21.54], [-3.01, 5.16, 21.79], [-3.66, 2.41, 22.21], [-0.66, 0.41, 23.07], [-4.75, 1.9, 23.46], [-1.02, 3.1, 23.83], [-3.76, 1.51, 24.85], [-3.38, 4.36, 25.03], [-1.74, 3.79, 25.24], [-4.1, 0.09, 25.84], [-0.9, 5.25, 25.67], [-1.69, 2.77, 26.6], [-16.27, 0.48, 6.77], [-0.78, 1.82, 7.67], [-15.72, 3.28, 6.74], [-18.85, 1.38, 8.02], [-17.99, 4.32, 8.15], [-16.34, 4.62, 7.66], [-18.8, 5.58, 9.04], [-15.49, 4.97, 9.19], [-16.25, 2.23, 9.21], [-18.09, 0.4, 10.54], [-17.06, 1.8, 10.69], [-18.0, 3.22, 11.04], [-15.95, 1.4, 12.0], [-15.34, 4.26, 12.35], [-18.61, 3.77, 12.58], [-16.15, 0.0, 13.04], [-17.8, 5.16, 13.27], [-18.41, 2.37, 13.62], [-15.52, 0.49, 14.59], [-19.45, 1.88, 14.94], [-15.52, 3.28, 15.3], [-18.41, 1.4, 16.26], [-17.8, 4.26, 16.61], [-16.15, 3.77, 16.85], [-18.61, 0.0, 17.31], [-15.34, 5.16, 17.54], [-15.95, 2.37, 17.89], [-17.98, 0.49, 18.86], [-16.98, 1.88, 19.21], [-17.98, 3.28, 19.56], [-15.95, 1.4, 20.53], [-15.34, 4.26, 20.88], [-18.61, 3.77, 21.12], [-16.13, 0.01, 21.57], [-17.78, 5.16, 21.8], [-18.45, 2.46, 22.3], [-15.49, 0.47, 23.13], [-19.52, 1.86, 23.54], [-15.7, 2.94, 24.42], [-18.59, 1.4, 24.97], [-17.82, 4.37, 25.77], [-16.12, 3.93, 25.78], [-18.97, 0.06, 26.05], [-15.07, 5.3, 25.84], [-15.98, 2.95, 27.31], [-10.08, 1.64, 43.77], [-12.05, 0.47, 44.46], [-12.05, 4.92, 42.33], [-10.08, 3.48, 42.2], [-10.07, 2.06, 40.19], [-12.04, 0.62, 40.24], [-12.05, 4.9, 38.21], [-10.07, 3.47, 38.21], [-10.07, 2.07, 36.19], [-12.05, 0.64, 36.19], [-12.05, 4.9, 34.18], [-10.07, 3.47, 34.18], [-10.09, 2.1, 32.12], [-12.02, 0.61, 32.12], [-12.21, 4.94, 30.03], [-10.22, 3.49, 30.07], [-10.33, 2.04, 28.08], [-12.51, 0.84, 28.07], [-14.02, 1.64, 43.77], [-15.99, 0.47, 44.46], [-15.99, 4.92, 42.33], [-14.02, 3.48, 42.2], [-14.02, 2.06, 40.19], [-15.99, 0.62, 40.24], [-15.99, 4.9, 38.21], [-14.02, 3.47, 38.21], [-14.02, 2.07, 36.19], [-15.99, 0.64, 36.19], [-15.99, 4.9, 34.18], [-14.02, 3.47, 34.18], [-13.94, 2.06, 32.22], [-15.97, 0.77, 32.38], [-15.98, 4.92, 30.55], [-14.08, 3.47, 30.29], [-14.64, 2.09, 28.36], [-16.07, 0.26, 28.47], [-17.96, 1.64, 43.77], [-0.22, 0.47, 44.46], [-0.22, 4.92, 42.33], [-17.96, 3.48, 42.2], [-17.96, 2.06, 40.19], [-0.22, 0.62, 40.24], [-0.22, 4.9, 38.21], [-17.96, 3.47, 38.21], [-17.96, 2.07, 36.19], [-0.22, 0.64, 36.19], [-0.22, 4.9, 34.18], [-17.96, 3.47, 34.18], [-18.01, 2.04, 32.24], [-0.25, 0.63, 32.17], [-0.07, 4.94, 30.12], [-17.89, 3.5, 30.36], [-17.35, 2.2, 28.41], [-19.45, 0.9, 28.26], [-2.19, 1.64, 43.77], [-4.17, 0.47, 44.46], [-4.16, 4.92, 42.33], [-2.19, 3.48, 42.2], [-2.19, 2.06, 40.19], [-4.16, 0.62, 40.24], [-4.16, 4.9, 38.21], [-2.19, 3.47, 38.21], [-2.19, 2.07, 36.19], [-4.16, 0.64, 36.19], [-4.16, 4.9, 34.18], [-2.19, 3.47, 34.18], [-2.18, 2.1, 32.13], [-4.15, 0.63, 32.1], [-4.1, 4.82, 30.08], [-2.06, 3.5, 30.1], [-1.9, 2.05, 28.11], [-3.95, 0.71, 28.16], [-6.14, 1.64, 43.77], [-8.11, 0.47, 44.46], [-8.1, 4.92, 42.33], [-6.13, 3.48, 42.2], [-6.13, 2.06, 40.19], [-8.1, 0.62, 40.24], [-8.1, 4.9, 38.21], [-6.13, 3.47, 38.21], [-6.13, 2.07, 36.19], [-8.1, 0.64, 36.19], [-8.1, 4.9, 34.18], [-6.13, 3.47, 34.18], [-6.14, 2.06, 32.12], [-8.13, 0.63, 32.08], [-8.17, 4.82, 30.05], [-6.13, 3.45, 30.08], [-6.08, 2.01, 28.08], [-8.21, 0.74, 28.14]], "relaxed_positions_A": [[-11.34, 0.48, 6.77], [-15.57, 1.82, 7.67], [-10.79, 3.28, 6.74], [-13.92, 1.38, 8.02], [-13.06, 4.32, 8.15], [-11.41, 4.62, 7.66], [-13.87, 5.58, 9.04], [-10.56, 4.97, 9.19], [-11.32, 2.23, 9.21], [-13.17, 0.4, 10.54], [-12.13, 1.8, 10.69], [-13.08, 3.22, 11.04], [-11.02, 1.4, 12.0], [-10.41, 4.26, 12.35], [-13.68, 3.77, 12.58], [-11.22, 0.0, 13.04], [-12.88, 5.16, 13.27], [-13.49, 2.37, 13.62], [-10.59, 0.49, 14.59], [-14.52, 1.88, 14.94], [-10.59, 3.28, 15.3], [-13.49, 1.4, 16.26], [-12.88, 4.26, 16.61], [-11.22, 3.77, 16.85], [-13.68, 0.0, 17.31], [-10.41, 5.16, 17.54], [-11.02, 2.37, 17.89], [-13.06, 0.49, 18.86], [-12.06, 1.88, 19.21], [-13.06, 3.28, 19.56], [-11.02, 1.4, 20.53], [-10.41, 4.26, 20.88], [-13.68, 3.77, 21.12], [-11.2, 5.65, 21.56], [-12.86, 5.17, 21.78], [-13.61, 2.49, 22.31], [-10.51, 0.46, 23.09], [-14.53, 1.84, 23.66], [-10.56, 3.2, 23.79], [-13.27, 1.34, 24.78], [-12.68, 4.11, 25.38], [-10.93, 3.87, 25.34], [-13.34, 5.65, 25.91], [-10.39, 5.49, 25.77], [-10.3, 2.86, 26.57], [-6.41, 0.48, 6.77], [-10.64, 1.82, 7.67], [-5.86, 3.28, 6.74], [-8.99, 1.38, 8.02], [-8.13, 4.32, 8.15], [-6.49, 4.62, 7.66], [-8.94, 5.58, 9.04], [-5.63, 4.97, 9.19], [-6.39, 2.23, 9.21], [-8.24, 0.4, 10.54], [-7.2, 1.8, 10.69], [-8.15, 3.22, 11.04], [-6.1, 1.4, 12.0], [-5.49, 4.26, 12.35], [-8.75, 3.77, 12.58], [-6.29, 0.0, 13.04], [-7.95, 5.16, 13.27], [-8.56, 2.37, 13.62], [-5.66, 0.49, 14.59], [-9.59, 1.88, 14.94], [-5.66, 3.28, 15.3], [-8.56, 1.4, 16.26], [-7.95, 4.26, 16.61], [-6.29, 3.77, 16.85], [-8.75, 0.0, 17.31], [-5.49, 5.16, 17.54], [-6.1, 2.37, 17.89], [-8.13, 0.49, 18.86], [-7.13, 1.88, 19.21], [-8.13, 3.28, 19.56], [-6.1, 1.4, 20.53], [-5.49, 4.26, 20.88], [-8.75, 3.77, 21.12], [-6.3, 5.64, 21.55], [-7.95, 5.16, 21.81], [-8.53, 2.35, 22.11], [-5.62, 0.45, 23.08], [-9.5, 1.84, 23.46], [-5.87, 3.21, 23.72], [-8.35, 1.41, 24.7], [-8.11, 4.23, 25.15], [-6.41, 3.82, 25.25], [-8.64, 0.11, 25.85], [-5.81, 5.4, 25.73], [-5.99, 2.76, 26.53], [-1.49, 0.48, 6.77], [-5.71, 1.82, 7.67], [-0.94, 3.28, 6.74], [-4.06, 1.38, 8.02], [-3.21, 4.32, 8.15], [-1.56, 4.62, 7.66], [-4.01, 5.58, 9.04], [-0.71, 4.97, 9.19], [-1.47, 2.23, 9.21], [-3.31, 0.4, 10.54], [-2.27, 1.8, 10.69], [-3.22, 3.22, 11.04], [-1.17, 1.4, 12.0], [-0.56, 4.26, 12.35], [-3.83, 3.77, 12.58], [-1.36, 0.0, 13.04], [-3.02, 5.16, 13.27], [-3.63, 2.37, 13.62], [-0.74, 0.49, 14.59], [-4.66, 1.88, 14.94], [-0.74, 3.28, 15.3], [-3.63, 1.4, 16.26], [-3.02, 4.26, 16.61], [-1.36, 3.77, 16.85], [-3.83, 0.0, 17.31], [-0.56, 5.16, 17.54], [-1.17, 2.37, 17.89], [-3.2, 0.49, 18.86], [-2.2, 1.88, 19.21], [-3.2, 3.28, 19.56], [-1.17, 1.4, 20.53], [-0.56, 4.26, 20.88], [-3.83, 3.77, 21.12], [-1.36, 5.65, 21.55], [-3.02, 5.16, 21.79], [-3.65, 2.4, 22.19], [-0.66, 0.42, 23.07], [-4.73, 1.9, 23.45], [-1.0, 3.12, 23.79], [-3.74, 1.5, 24.84], [-3.38, 4.35, 25.01], [-1.73, 3.79, 25.22], [-4.08, 0.09, 25.83], [-0.9, 5.26, 25.67], [-1.64, 2.74, 26.56], [-16.27, 0.48, 6.77], [-0.78, 1.82, 7.67], [-15.72, 3.28, 6.74], [-18.85, 1.38, 8.02], [-17.99, 4.32, 8.15], [-16.34, 4.62, 7.66], [-18.8, 5.58, 9.04], [-15.49, 4.97, 9.19], [-16.25, 2.23, 9.21], [-18.09, 0.4, 10.54], [-17.06, 1.8, 10.69], [-18.0, 3.22, 11.04], [-15.95, 1.4, 12.0], [-15.34, 4.26, 12.35], [-18.61, 3.77, 12.58], [-16.15, 0.0, 13.04], [-17.8, 5.16, 13.27], [-18.41, 2.37, 13.62], [-15.52, 0.49, 14.59], [-19.45, 1.88, 14.94], [-15.52, 3.28, 15.3], [-18.41, 1.4, 16.26], [-17.8, 4.26, 16.61], [-16.15, 3.77, 16.85], [-18.61, 0.0, 17.31], [-15.34, 5.16, 17.54], [-15.95, 2.37, 17.89], [-17.98, 0.49, 18.86], [-16.98, 1.88, 19.21], [-17.98, 3.28, 19.56], [-15.95, 1.4, 20.53], [-15.34, 4.26, 20.88], [-18.61, 3.77, 21.12], [-16.13, 0.01, 21.57], [-17.78, 5.16, 21.79], [-18.44, 2.45, 22.28], [-15.48, 0.47, 23.12], [-19.51, 1.86, 23.54], [-15.71, 2.94, 24.38], [-18.58, 1.4, 24.96], [-17.83, 4.36, 25.73], [-16.12, 3.93, 25.76], [-18.97, 0.06, 26.05], [-15.07, 5.31, 25.78], [-15.97, 2.95, 27.28], [-10.07, 1.64, 43.76], [-12.05, 0.47, 44.45], [-12.04, 4.92, 42.32], [-10.07, 3.48, 42.19], [-10.07, 2.06, 40.18], [-12.04, 0.62, 40.23], [-12.04, 4.9, 38.2], [-10.07, 3.47, 38.2], [-10.07, 2.08, 36.18], [-12.04, 0.65, 36.18], [-12.04, 4.9, 34.17], [-10.07, 3.47, 34.17], [-10.09, 2.1, 32.11], [-12.02, 0.61, 32.11], [-12.2, 4.94, 30.03], [-10.21, 3.49, 30.05], [-10.32, 2.05, 28.05], [-12.49, 0.85, 28.05], [-14.02, 1.64, 43.76], [-15.99, 0.47, 44.45], [-15.98, 4.92, 42.32], [-14.01, 3.48, 42.19], [-14.01, 2.06, 40.18], [-15.98, 0.62, 40.23], [-15.98, 4.9, 38.2], [-14.01, 3.47, 38.2], [-14.01, 2.08, 36.18], [-15.98, 0.65, 36.18], [-15.98, 4.9, 34.17], [-14.01, 3.47, 34.17], [-13.95, 2.07, 32.2], [-15.97, 0.77, 32.35], [-15.98, 4.93, 30.51], [-14.08, 3.48, 30.25], [-14.62, 2.1, 28.34], [-16.05, 0.25, 28.41], [-17.96, 1.64, 43.76], [-0.22, 0.47, 44.45], [-0.22, 4.92, 42.32], [-17.96, 3.48, 42.19], [-17.95, 2.06, 40.18], [-0.22, 0.62, 40.23], [-0.22, 4.9, 38.2], [-17.96, 3.47, 38.2], [-17.96, 2.08, 36.18], [-0.22, 0.65, 36.18], [-0.22, 4.9, 34.17], [-17.96, 3.47, 34.17], [-18.0, 2.04, 32.22], [-0.24, 0.63, 32.16], [-0.07, 4.94, 30.12], [-17.89, 3.5, 30.32], [-17.35, 2.19, 28.37], [-19.46, 0.9, 28.26], [-2.19, 1.64, 43.76], [-4.16, 0.47, 44.45], [-4.16, 4.92, 42.32], [-2.19, 3.48, 42.19], [-2.19, 2.06, 40.18], [-4.16, 0.62, 40.23], [-4.16, 4.9, 38.2], [-2.19, 3.47, 38.2], [-2.19, 2.08, 36.18], [-4.16, 0.65, 36.18], [-4.16, 4.9, 34.17], [-2.19, 3.47, 34.17], [-2.17, 2.11, 32.12], [-4.14, 0.64, 32.09], [-4.1, 4.83, 30.07], [-2.06, 3.49, 30.07], [-1.88, 2.06, 28.08], [-3.94, 0.73, 28.15], [-6.13, 1.64, 43.76], [-8.1, 0.47, 44.45], [-8.1, 4.92, 42.32], [-6.13, 3.48, 42.19], [-6.13, 2.06, 40.18], [-8.1, 0.62, 40.23], [-8.1, 4.9, 38.2], [-6.13, 3.47, 38.2], [-6.13, 2.08, 36.18], [-8.1, 0.65, 36.18], [-8.1, 4.9, 34.17], [-6.13, 3.47, 34.17], [-6.13, 2.07, 32.11], [-8.12, 0.63, 32.07], [-8.16, 4.82, 30.04], [-6.12, 3.45, 30.06], [-6.07, 2.02, 28.04], [-8.2, 0.75, 28.12]], "largest_force_eV_per_A": 0.065}, "notes_on_the_results": {"warnings": ["Alone, the slab of GeO₂ has rearranged, moving an atom of O by 2.2 Å. Its bare levels are that slab's, and the work is measured against it.", "The method joins the film to the table's slab again only where under 0.5 J/m² of work is left, so this joined cell is the search's own, and may not be the lowest. A lower one would have a higher work, and could have another line-up and dipole.", "The comparison with measurements had each search's own bare slabs and joined cell, so it doesn't test a work that is found this way."]}, "run_times": ["structure search with the learned potential PET-MAD and D3 (270 atoms): 1,014 s on 16 vCPUs (AMD EPYC).", "r²SCAN+rVV10 potentials and edges of a bulk crystal in our DFT code, 2 runs (2 to 9 atoms): 4 s each on 16 vCPUs (AMD EPYC).", "HSE06 band edges of a bulk crystal in our DFT code, 2 runs (2 to 9 atoms): 6 to 9 s each on 16 vCPUs (AMD EPYC).", "r²SCAN+rVV10 relaxation of a slab in our DFT code, 2 runs (270 atoms): 559 to 1,202 s each on 60 vCPUs (AMD EPYC, Intel Xeon).", "r²SCAN+rVV10 single point of a slab in our DFT code, 2 runs (270 atoms): 218 to 277 s each on 60 vCPUs (AMD EPYC, Intel Xeon).", "r²SCAN+rVV10 relaxation of a slab in our DFT code, 3 runs (90 to 180 atoms): 102 to 549 s each on 16 vCPUs (AMD EPYC).", "r²SCAN+rVV10 single point of a slab in our DFT code, 3 runs (90 to 180 atoms): 54 to 207 s each on 16 vCPUs (AMD EPYC).", "r²SCAN+rVV10 single point of the table's slab in our DFT code (180 atoms): 113 s on 16 vCPUs (Intel Xeon).", "HSE06 band edges of GeO₂, at listed points and over the zone, in our DFT code (9 atoms): 12 s on 16 vCPUs (Intel Xeon).", "HSE06 band edges of AlAs, at listed points and over the zone, in our DFT code (2 atoms): 8 s on 16 vCPUs (AMD EPYC)."]}